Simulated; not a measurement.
{"step": "CH2* → CH* + H*", "face": "ε-TaN(10-11)", "method": "r²SCAN+rVV10 single points in two plane-wave PAW programs, our DFT code and VASP 6.6.1 (at 600 eV, mostly on its GW or hard potentials, with real-space projectors and from a rough start in RPBE), on a saddle and the minima on its two sides, as rev-vdW-DF2 made them from a learned potential's path. They share the slab of 96 atoms, the k-mesh and the smearing. Both values are without spin, so that they can be compared. rev-vdW-DF2 found no moment at the saddle, though r²SCAN may have a lower, magnetic state. The minima needn't be the lowest states of the reactants and products, and a star marks what is adsorbed. This tests the programs, and says nothing of the functional's own error.", "bonded": {"before": "C to 3 Ta; H to 1 Ta", "top": "C to 3 Ta; H to 1 Ta", "after": "C to 3 Ta; H to 1 Ta"}, "top_above_the_minimum_before_it_eV": {"our DFT code": 0.374, "VASP": 0.369, "difference": "0.005 eV, 1.3% of their mean size"}, "top_above_the_minimum_after_it_eV": {"our DFT code": 0.378, "VASP": 0.376, "difference": "0.002 eV, 0.5% of their mean size"}, "run_times": ["r²SCAN+rVV10 single point on a slab in our DFT code, with a search for lower electronic states, 3 runs (99 atoms): 265 to 590 s each on 16 vCPUs (AMD EPYC, Intel Xeon)."]}